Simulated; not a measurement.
{"material": "C2/c Li₃TaO₄(001) on F-43m CdS(100)", "family": "junctions of semiconductors and insulators", "design": {"substrate": "CdS F-43m", "film": "Li3TaO4", "fit": 1}, "method": "One abrupt interface between two stoichiometric slabs in vacuum, at 0 K, with the film strained to the substrate. Indices are on the axes of each space group's standard setting. Each crystal was relaxed beforehand in r²SCAN+rVV10 in VASP. The learned potential PET-MAD ranked its faces and endings, and with D3 chose the arrangement, and but for magnetic metals and some other magnets set the film's thinning and inner displacements and each slab's far face, which DFT holds as they are. r²SCAN+rVV10 in our DFT code (PAW, 480 eV, dipole correction) relaxed up to 6 Å on each side of the interface, and the same atoms of each slab alone, for up to three pairs of endings. The values are those of the pair with the highest work of separation less the cost of its two cuts, which is the potential's less what the bare slabs gain in DFT. Band edges are those of the unstrained bulk crystals in HSE06, plus any spin–orbit shift from r²SCAN in VASP, lined up by the atoms' potentials in each slab's middle, and followed to the interface along any field there.", "check_against_measurements": {"summary": "The valence offsets were compared with published measurements on 103 pairs, whatever face was measured, and the conduction offsets on 40, many of them derived from measured gaps. They were 0.91 and 0.93 eV off (root mean square). Half of the valence offsets were within 0.38 eV, but 19 missed by over 1 eV, and the worst by 3.9 eV. Sorted afterwards, those with a face that is said to be made neutral by a partly filled plane, or with a warning of a field, did no better than predicting no change, and those with a gap of over 6 eV were about 1.2 eV off. The work and the dipole are unchecked. About a fifth of the library was added after this comparison: most of its magnets, ordered alloys and semimetals, every crystal of over 24 atoms, and those with Pr, Nd or a noble gas.", "properties": {"valence offset": {"bar": "missed, with a mean error in a change of 0.92 eV, against a bar of 0.35 and 1.76 for predicting no change", "least_change_taken_as_resolved": "0.95 eV"}, "conduction offset": {"bar": "missed, with a mean error in a change of 0.70 eV, against a bar of 0.35 and 1.42 for predicting no change", "least_change_taken_as_resolved": "0.95 eV"}}}, "known_limit": "Our DFT code often warns that a k-mesh, which is shifted off Γ, lacks the crystal's symmetry. For 107 bulk crystals with that warning, the HSE06 gaps were within 0.1 eV of VASP's. Its effect on the slabs is untested.", "warnings": ["Only those faces of Li₃TaO₄ that have small cells were tried, so it may have one of lower energy.", "Nothing tests how far the two crystals would react in time, or whether this interface could be grown. Other faces, endings or oxygen contents can give very different values."], "caution": "Some of these results are doubtful; see the notes after them.", "substrate": {"formula": "CdS", "space_group": "F-43m", "lattice_lengths_A": [5.862, 5.862, 5.862], "face": "(100)", "cells_in_the_ending": 2, "outer_planes_before_relaxing": "Cd, S₂ at 1.5 Å, Cd₂ at 2.9 Å", "on_the_relaxed_bare_face": "each element's outermost atom lies at a depth of 0.0 Å for Cd and 0.2 Å for S", "hse06_gap_eV": 2.11, "r2scan_rvv10_gap_without_spin_orbit_coupling_eV": 1.5, "spin_orbit_coupling_included": true, "bare_ionisation_energy_eV": 6.21, "bare_electron_affinity_eV": 4.1}, "film": {"formula": "Li3TaO4", "space_group": "C2/c", "lattice_lengths_A": [8.431, 8.459, 9.246], "face": "(001)", "cells_in_the_ending": 1, "outer_planes_before_relaxing": "Li₃TaO₄, Li₃TaO₄ at 2.2 Å", "on_the_relaxed_bare_face": "each element's outermost atom lies at a depth of 0.0 Å for O, 0.2 Å for Li and 0.6 Å for Ta", "note": "The lattice lengths are the unstrained crystal's, and the bare levels the strained film's.", "hse06_gap_eV": 6.16, "r2scan_rvv10_gap_without_spin_orbit_coupling_eV": 5.12, "spin_orbit_coupling_included": true, "bare_ionisation_energy_eV": 7.81, "bare_electron_affinity_eV": 1.65}, "fit": "1 cell of Li₃TaO₄(001) on 2 of CdS(100), with [110] along [001], in 34.4 Å² and 112 atoms; the film is strained by −1.7% and −2.0% in the plane and +1.9% along its normal", "values": {"valence_offset_eV": -1.39, "conduction_offset_eV": 2.66, "work_of_separation_J_per_m2": 0.77, "shortest_distance_across_A": 2.21, "interface_dipole_eV": 0.21, "alignment": "straddling (type I), with the lower conduction edge in CdS and the higher valence edge in CdS"}, "standard_errors": {"interface_dipole_eV": 0.01}, "definitions": {"valence_offset_eV": "The film's valence edge less the substrate's.", "conduction_offset_eV": "The film's conduction edge less the substrate's.", "work_of_separation_J_per_m2": "The energy to part the interface into two relaxed slabs, with the film still strained.", "shortest_distance_across_A": "The shortest distance between an atom of the substrate and one of the film.", "interface_dipole_eV": "How far joining raises the film's levels against the substrate's, from where a common vacuum level puts them.", "standard_errors": "Rough allowances for tied endings, a field in a slab, charge in r²SCAN's bands or a semimetal's gap on the k-mesh. They aren't statistical, and leave out the method's own error."}, "search": ["the learned potential PET-MAD, with D3's dispersion, relaxed 64 placings of 4 pairs of endings, and has a work of separation of 0.84 J/m² for this one", "CdS(100) is made neutral by a partly filled outer plane, and ends, before relaxing and in 2 cells of its face, in Cd, S₂ at 1.5 Å, Cd₂ at 2.9 Å", "Li₃TaO₄ ends, before relaxing and in one cell of its face, in Li₃TaO₄, Li₃TaO₄ at 2.2 Å"], "other_endings": ["in the same DFT with Li₃TaO₄ ending in Li₃TaO₄, Li₃TaO₄ at 2.1 Å, which ranks 0.00 J/m² behind: valence offset −1.38 eV, conduction offset +2.66 eV, dipole +0.23 eV and work of separation 0.77 J/m², with a bare ionisation energy of 7.82 eV for Li₃TaO₄ and O–Cd nearest across (its joined cell's furthest atom, of Cd, moved 1.01 Å; less sure, for a rearranged bare slab)", "in the same DFT with CdS ending in S, Cd₂ at 1.5 Å, S₂ at 2.9 Å and Li₃TaO₄ ending in Li₃TaO₄, Li₃TaO₄ at 2.1 Å, which ranks 0.73 J/m² behind: valence offset +0.48 eV, conduction offset +4.53 eV, dipole +0.48 eV and work of separation 0.34 J/m², with a bare ionisation energy of 7.83 eV for CdS, a bare ionisation energy of 7.82 eV for Li₃TaO₄ and Ta–S nearest across (its joined cell's furthest atom, of S, moved 0.83 Å)", "another pair of endings ties with the first, in this ranking or in the potential's alone, so its values could have come first"], "bonding": "shortest distance across 2.21 Å (O–Cd, the film's atom first); contacts within 1.17 times their covalent radii and 0.7 Å of both atoms' shortest: O–Cd 2.9 per nm² at 2.21 Å, Ta–S 2.9 per nm² at 2.79 Å", "structure": {"cell_A": [[4.145, 4.145, 0.0], [-4.145, 4.145, 0.0], [0.0, 0.0, 56.0]], "symbols": "Cd S S Cd Cd S S Cd Cd S S Cd Cd S S Cd Cd S S Cd Cd S S Cd Cd S S Cd Cd S S Cd Li O O Li Ta O Li O O Li O Ta Li O O Li Li O O Li Ta O Li O O Li O Ta Li O O Li Li O O Li Ta O Li O O Li O Ta Li O O Li Li O O Li Ta O Li O O Li O Ta Li O O Li Li O O Li Ta O Li O O Li O Ta Li O O Li", "substrate_atoms": 32, "positions_from_the_learned_potential_A": [[0.0, 8.28, 6.54], [1.82, 4.14, 6.74], [-1.82, 4.14, 6.74], [-2.07, 6.21, 8.23], [2.07, 6.22, 8.23], [0.0, 2.06, 9.71], [-0.0, 6.23, 9.71], [-0.0, 0.0, 11.16], [-0.0, 4.15, 11.16], [2.07, 4.15, 12.63], [-2.07, 4.15, 12.63], [-2.07, 6.22, 14.09], [-2.07, 2.07, 14.09], [-0.0, 2.07, 15.56], [-0.0, 6.22, 15.56], [-4.15, 4.15, 17.03], [0.0, 4.15, 17.03], [2.07, 4.15, 18.49], [-2.07, 4.15, 18.49], [2.07, 2.07, 19.96], [-2.07, 2.07, 19.96], [-0.0, 2.07, 21.42], [-0.0, 6.22, 21.42], [-4.15, 4.15, 22.89], [0.0, 4.15, 22.89], [2.06, 4.13, 24.35], [-2.06, 4.14, 24.34], [-2.04, 6.2, 25.81], [2.04, 6.21, 25.8], [-0.01, 1.81, 27.28], [0.0, 6.52, 27.25], [0.02, 4.19, 27.71], [3.95, 4.0, 49.22], [2.05, 4.37, 49.46], [-2.03, 3.77, 49.42], [-1.92, 5.72, 49.0], [1.85, 6.13, 48.85], [-0.02, 6.12, 48.88], [0.04, 3.92, 49.24], [-0.05, 1.94, 48.77], [2.12, 6.07, 46.94], [2.17, 3.92, 46.74], [-2.11, 6.02, 46.87], [0.17, 1.8, 46.86], [-0.18, 6.18, 46.82], [-0.0, 8.22, 46.74], [-0.01, 3.88, 46.65], [-2.09, 3.96, 46.59], [2.1, 6.04, 44.74], [-0.02, 2.01, 44.82], [-0.0, 5.98, 44.74], [-0.13, 8.01, 44.71], [0.14, 4.1, 44.69], [2.02, 3.99, 44.65], [-2.0, 6.11, 44.59], [-1.99, 3.99, 44.57], [-0.1, 3.95, 42.72], [-0.07, 1.84, 42.68], [0.06, 8.12, 42.65], [-2.21, 3.83, 42.6], [2.22, 4.11, 42.59], [2.04, 6.1, 42.55], [-2.06, 5.94, 42.48], [-0.02, 6.04, 42.5], [-0.01, 3.98, 40.6], [-2.07, 4.07, 40.62], [2.08, 3.9, 40.55], [2.22, 5.9, 40.51], [1.93, 2.03, 40.5], [0.06, 1.93, 40.46], [-0.07, 8.18, 40.42], [-0.09, 6.05, 40.38], [-1.98, 6.02, 38.52], [-2.01, 3.91, 38.48], [2.01, 6.01, 38.45], [0.14, 5.9, 38.41], [-0.15, 2.04, 38.4], [-0.0, 4.03, 38.35], [-0.01, 8.01, 38.28], [2.08, 3.95, 38.3], [-2.06, 6.04, 36.4], [-0.02, 6.13, 36.43], [0.02, 1.83, 36.36], [-0.15, 3.83, 36.31], [-4.01, 4.1, 36.3], [-2.14, 3.96, 36.26], [2.14, 6.1, 36.22], [2.17, 3.98, 36.19], [-0.1, 8.09, 34.34], [-0.08, 5.97, 34.29], [0.06, 3.95, 34.28], [1.93, 3.83, 34.21], [-1.93, 4.09, 34.2], [-2.09, 6.1, 34.16], [2.1, 5.93, 34.1], [-0.01, 1.89, 34.15], [-0.03, 8.13, 32.13], [2.08, 4.06, 32.24], [-2.08, 3.89, 32.17], [-1.94, 5.9, 32.12], [1.91, 6.16, 32.11], [0.05, 6.05, 32.09], [-0.08, 4.03, 32.0], [-0.07, 1.91, 31.98], [2.14, 6.01, 30.17], [2.12, 3.9, 30.19], [-2.15, 6.02, 30.06], [0.13, 1.81, 30.04], [-0.14, 6.24, 29.95], [-0.02, 8.22, 30.02], [-0.02, 3.82, 29.89], [-2.03, 4.0, 30.11]], "relaxed_positions_A": [[0.0, 8.28, 6.54], [1.82, 4.14, 6.74], [-1.82, 4.14, 6.74], [-2.07, 6.21, 8.23], [2.07, 6.22, 8.23], [0.0, 2.06, 9.71], [-0.0, 6.23, 9.71], [0.0, 0.0, 11.16], [0.0, 4.15, 11.16], [2.07, 4.15, 12.63], [-2.07, 4.15, 12.63], [-2.07, 6.22, 14.09], [-2.07, 2.07, 14.09], [0.0, 2.07, 15.56], [0.0, 6.22, 15.56], [-4.15, 4.15, 17.03], [0.0, 4.15, 17.03], [2.07, 4.15, 18.49], [-2.07, 4.15, 18.49], [2.07, 2.07, 19.96], [-2.07, 2.07, 19.96], [0.0, 2.07, 21.42], [0.0, 6.22, 21.42], [-4.15, 4.15, 22.89], [0.0, 4.15, 22.89], [2.06, 4.13, 24.34], [-2.06, 4.14, 24.34], [-2.05, 6.2, 25.81], [2.04, 6.2, 25.8], [-0.01, 1.8, 27.29], [0.0, 6.51, 27.25], [0.03, 4.19, 27.74], [3.95, 4.01, 49.27], [2.05, 4.38, 49.51], [-2.03, 3.78, 49.47], [-1.93, 5.74, 49.05], [1.85, 6.14, 48.9], [-0.02, 6.13, 48.93], [0.04, 3.94, 49.29], [-0.05, 1.96, 48.82], [2.12, 6.09, 46.99], [2.17, 3.93, 46.79], [-2.12, 6.03, 46.92], [0.17, 1.81, 46.91], [-0.18, 6.19, 46.87], [-0.0, 8.23, 46.79], [-0.01, 3.9, 46.71], [-2.09, 3.97, 46.64], [2.1, 6.05, 44.79], [-0.02, 2.02, 44.87], [-0.0, 5.99, 44.79], [-0.13, 8.02, 44.76], [0.14, 4.12, 44.74], [2.01, 4.0, 44.7], [-2.0, 6.13, 44.64], [-1.99, 4.0, 44.62], [-0.1, 3.96, 42.77], [-0.07, 1.85, 42.73], [0.06, 8.13, 42.7], [-2.21, 3.84, 42.65], [2.22, 4.13, 42.64], [2.04, 6.12, 42.6], [-2.06, 5.95, 42.53], [-0.02, 6.05, 42.55], [-0.01, 4.0, 40.65], [-2.07, 4.08, 40.67], [2.08, 3.91, 40.6], [2.22, 5.91, 40.56], [1.93, 2.04, 40.55], [0.06, 1.94, 40.51], [-0.07, 8.19, 40.47], [-0.09, 6.06, 40.43], [-1.98, 6.04, 38.57], [-2.01, 3.92, 38.53], [2.01, 6.02, 38.5], [0.14, 5.91, 38.46], [-0.15, 2.05, 38.45], [-0.01, 4.04, 38.4], [-0.01, 8.02, 38.33], [2.08, 3.96, 38.35], [-2.06, 6.06, 36.46], [-0.02, 6.15, 36.48], [0.02, 1.84, 36.41], [-0.15, 3.84, 36.36], [-4.01, 4.12, 36.35], [-2.14, 3.97, 36.31], [2.14, 6.11, 36.27], [2.17, 4.0, 36.24], [-0.1, 8.1, 34.38], [-0.08, 5.98, 34.34], [0.06, 3.96, 34.31], [1.93, 3.84, 34.26], [-1.93, 4.1, 34.25], [-2.09, 6.11, 34.21], [2.09, 5.94, 34.13], [-0.02, 1.89, 34.19], [-0.02, 8.14, 32.19], [2.07, 4.07, 32.28], [-2.08, 3.9, 32.21], [-1.94, 5.91, 32.17], [1.9, 6.18, 32.15], [0.04, 6.06, 32.12], [-0.07, 4.03, 32.06], [-0.08, 1.92, 32.02], [2.14, 6.02, 30.21], [2.11, 3.92, 30.23], [-2.15, 6.03, 30.09], [0.13, 1.81, 30.08], [-0.14, 6.24, 30.0], [-0.02, 8.23, 30.05], [-0.03, 3.82, 29.91], [-2.04, 4.0, 30.13]], "largest_force_eV_per_A": 0.053}, "notes_on_the_results": {"warnings": ["CdS's bare levels, and so the dipole, are those of its partly filled plane, and may be far from a real surface's. So may the line-up, where the crystals hardly bond.", "Alone, the slab of CdS has rearranged, moving an atom of Cd by 1.2 Å, much as in the joined cell. Its bare levels are that slab's, and the work is measured against it."]}, "run_times": ["structure search with the learned potential PET-MAD and D3 (112 atoms): 365 s on 16 vCPUs (Intel Xeon).", "r²SCAN+rVV10 potentials and edges of a bulk crystal in our DFT code, 2 runs (2 to 32 atoms): 13 to 25 s each on 16 vCPUs (AMD EPYC, Intel Xeon).", "HSE06 band edges of a bulk crystal in our DFT code (2 atoms): 7 s on 16 vCPUs (Intel Xeon).", "HSE06 band edges of a bulk crystal in our DFT code (32 atoms): 13 s on 60 vCPUs (AMD EPYC).", "r²SCAN+rVV10 relaxation of a slab in our DFT code, 7 runs (32 to 112 atoms): 49 to 1,272 s each on 16 vCPUs (Intel Xeon).", "r²SCAN+rVV10 single point of a slab in our DFT code, 7 runs (32 to 112 atoms): 18 to 279 s each on 16 vCPUs (AMD EPYC, Intel Xeon)."]}